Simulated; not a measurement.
{"material": "amorphous Si₈₃Sc₉Ti₈ oxynitride with 9% N", "family": "silicate, aluminate and oxynitride glasses", "design": {"Al": 0, "Mg": 0, "Sr": 0, "La": 0, "Y": 0, "Sc": 9, "Ta": 0, "Ti": 8, "nitrogen": 9}, "nominal_atomic_percent": {"Si": 28.91, "Sc": 3.13, "Ti": 2.79, "O": 59.3, "N": 5.87}, "method": "One small cell of this glass, which a learned potential quenched from the melt. r²SCAN in the DFT code relaxed the atoms without spin, in a cell whose volume the potential had set, and HSE06 was run on the result. A gap lies between a cell's highest filled and lowest empty levels at Γ, so tail and defect states count. The formation energy is from the elements' crystals and O₂ and N₂ molecules, with no correction. The quench is many orders of magnitude faster than any real melt's, and the glass has no hydrogen or pores, so a deposited film may be denser or lighter. This composition may crystallise, unmix or lose nitrogen when it is really melted.", "check_against_measurements": "None of these values has been checked against measurements.", "atoms_in_the_cell": {"N": 5, "O": 47, "Sc": 3, "Si": 23, "Ti": 2}, "shows_crystalline_order": false, "formation_energy_ev_per_atom": -2.768, "r2scan_gap_ev": 3.259, "hse06_gap_ev": 4.417, "relaxation": {"converged": true, "steps": 7, "energy_change_ev": -0.142, "largest_force_left_ev_per_angstrom": 0.047}, "structure_from_the_learned_potential": {"cubic_cell_side_angstrom": 10.5, "positions_angstrom": {"N": [[3.069, 9.764, 6.817], [3.405, 0.231, 0.807], [10.444, 6.215, 9.354], [5.642, 3.808, 2.756], [0.078, 9.371, 7.829]], "O": [[6.686, 6.647, 8.575], [0.294, 2.997, 2.873], [8.879, 7.942, 4.694], [4.699, 0.005, 3.445], [2.338, 9.001, 2.919], [9.887, 2.622, 10.334], [2.899, 3.355, 2.628], [5.545, 10.462, 6.08], [6.503, 1.196, 1.792], [4.452, 7.24, 7.582], [8.093, 5.212, 0.381], [6.664, 7.551, 6.013], [3.888, 4.289, 4.822], [6.868, 9.389, 4.093], [1.93, 0.975, 3.024], [0.593, 5.449, 1.29], [1.843, 2.705, 4.993], [0.759, 10.032, 1.104], [9.07, 1.148, 8.081], [6.168, 9.858, 0.233], [3.87, 5.747, 2.32], [8.5, 3.755, 8.489], [9.687, 10.008, 3.23], [9.131, 10.353, 5.807], [7.937, 9.076, 7.828], [2.328, 7.07, 0.475], [9.877, 7.869, 1.682], [9.196, 5.526, 2.847], [2.013, 0.217, 9.074], [0.739, 8.873, 5.069], [2.238, 4.837, 9.687], [1.04, 6.804, 3.519], [8.662, 10.196, 0.839], [6.618, 1.607, 4.279], [6.759, 6.778, 3.448], [4.771, 6.562, 10.321], [4.547, 0.552, 8.595], [2.95, 7.563, 5.254], [2.07, 7.884, 7.899], [4.65, 4.732, 8.568], [7.46, 1.67, 9.942], [3.296, 2.535, 9.552], [2.62, 3.909, 7.241], [3.969, 1.943, 6.345], [4.47, 8.217, 1.723], [8.039, 3.187, 2.503], [8.757, 6.571, 7.38]], "Sc": [[0.096, 7.317, 7.683], [9.712, 3.722, 1.505], [7.233, 5.22, 2.335]], "Si": [[9.715, 9.345, 4.693], [1.711, 2.518, 3.371], [5.073, 6.292, 8.772], [1.284, 5.944, 10.368], [7.239, 7.857, 4.504], [3.304, 8.054, 6.772], [2.124, 10.328, 1.933], [1.717, 9.641, 7.923], [6.64, 2.464, 2.877], [4.097, 4.317, 3.147], [9.16, 10.172, 7.442], [5.916, 0.146, 4.503], [4.286, 0.473, 6.971], [3.361, 0.907, 9.704], [3.113, 3.238, 5.832], [8.791, 2.3, 9.206], [1.842, 8.082, 4.139], [3.209, 3.953, 8.767], [7.459, 7.566, 7.407], [3.833, 6.865, 1.126], [10.392, 6.485, 2.411], [7.281, 0.489, 0.513], [9.847, 9.51, 1.689]], "Ti": [[8.669, 5.446, 9.187], [4.942, 9.95, 1.649]]}}, "structure_relaxed_by_dft": {"cubic_cell_side_angstrom": 10.5, "positions_angstrom": {"N": [[3.061, 9.781, 6.823], [3.395, 0.233, 0.805], [10.474, 6.19, 9.327], [5.659, 3.814, 2.747], [0.052, 9.321, 7.829]], "O": [[6.66, 6.677, 8.563], [0.313, 2.96, 2.912], [8.887, 7.948, 4.685], [4.713, 10.485, 3.435], [2.313, 8.99, 2.895], [9.894, 2.581, 10.394], [2.917, 3.345, 2.648], [5.538, 10.455, 6.069], [6.465, 1.167, 1.794], [4.427, 7.237, 7.56], [8.093, 5.267, 0.35], [6.678, 7.544, 5.992], [3.916, 4.297, 4.827], [6.891, 9.398, 4.1], [1.946, 0.958, 3.055], [0.579, 5.45, 1.286], [1.871, 2.701, 5.013], [0.732, 10.069, 1.115], [9.102, 1.137, 8.111], [6.144, 9.852, 0.233], [3.876, 5.743, 2.307], [8.546, 3.751, 8.54], [9.67, 10.043, 3.239], [9.129, 10.359, 5.825], [7.897, 9.104, 7.819], [2.323, 7.077, 0.477], [9.871, 7.886, 1.724], [9.206, 5.507, 2.865], [1.989, 0.218, 9.066], [0.728, 8.888, 5.049], [2.27, 4.839, 9.709], [1.036, 6.795, 3.523], [8.64, 10.191, 0.851], [6.617, 1.61, 4.269], [6.772, 6.803, 3.409], [4.759, 6.566, 10.31], [4.543, 0.542, 8.591], [2.932, 7.56, 5.246], [2.058, 7.889, 7.874], [4.667, 4.733, 8.563], [7.463, 1.658, 9.944], [3.296, 2.523, 9.529], [2.629, 3.936, 7.241], [3.982, 1.962, 6.36], [4.482, 8.209, 1.716], [8.028, 3.172, 2.434], [8.751, 6.613, 7.409]], "Sc": [[0.118, 7.25, 7.626], [9.741, 3.685, 1.557], [7.248, 5.227, 2.321]], "Si": [[9.7, 9.365, 4.695], [1.737, 2.514, 3.397], [5.059, 6.299, 8.757], [1.288, 5.936, 10.376], [7.251, 7.858, 4.483], [3.293, 8.074, 6.757], [2.105, 10.335, 1.937], [1.689, 9.623, 7.925], [6.642, 2.459, 2.86], [4.117, 4.315, 3.147], [9.147, 10.166, 7.456], [5.928, 0.151, 4.491], [4.291, 0.488, 6.963], [3.35, 0.892, 9.686], [3.137, 3.259, 5.837], [8.818, 2.284, 9.249], [1.819, 8.087, 4.133], [3.224, 3.951, 8.764], [7.449, 7.59, 7.399], [3.829, 6.866, 1.124], [10.38, 6.484, 2.413], [7.262, 0.483, 0.514], [9.831, 9.527, 1.708]], "Ti": [[8.662, 5.451, 9.189], [4.942, 9.953, 1.643]]}}, "run_times": ["a learned potential's quench at 7 K/ps in LAMMPS, 4 melts to a run, 4 runs (399 to 402 atoms): 4,690 to 5,491 s each on 4 vCPUs (AMD EPYC).", "a learned potential's quench of 6 small cells in LAMMPS (80 atoms): 291 s on 4 vCPUs (AMD EPYC).", "r²SCAN relaxation, 6 runs (78 to 80 atoms): 24 to 93 s each on 16 vCPUs (AMD EPYC, Intel Xeon).", "r²SCAN single point, 6 runs (78 to 80 atoms): 6 to 18 s each on 16 vCPUs (AMD EPYC, Intel Xeon).", "HSE06 single point, 6 runs (78 to 80 atoms): 13 to 29 s each on 16 vCPUs (AMD EPYC, Intel Xeon)."]}